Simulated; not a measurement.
{"material": "amorphous Si₄₄La₃₇Ti₁₀Al₉ oxide", "family": "silicate, aluminate and oxynitride glasses", "design": {"Al": 9, "Mg": 0, "Sr": 0, "La": 37, "Y": 0, "Sc": 0, "Ta": 0, "Ti": 10, "nitrogen": 0}, "nominal_atomic_percent": {"Si": 15.88, "La": 13.36, "Ti": 3.61, "Al": 3.25, "O": 63.9}, "method": "One small cell of this glass, which a learned potential quenched from the melt. r²SCAN in the DFT code relaxed the atoms without spin, in a cell whose volume the potential had set, and HSE06 was run on the result. A gap lies between a cell's highest filled and lowest empty levels at Γ, so tail and defect states count. The formation energy is from the elements' crystals and O₂ and N₂ molecules, with no correction. The quench is many orders of magnitude faster than any real melt's, and the glass has no hydrogen or pores, so a deposited film may be denser or lighter. This composition may crystallise or unmix when it is really melted.", "check_against_measurements": "None of these values has been checked against measurements.", "atoms_in_the_cell": {"Al": 3, "La": 11, "O": 51, "Si": 12, "Ti": 3}, "shows_crystalline_order": false, "formation_energy_ev_per_atom": -3.317, "r2scan_gap_ev": 4.159, "hse06_gap_ev": 5.471, "relaxation": {"converged": true, "steps": 8, "energy_change_ev": -0.151, "largest_force_left_ev_per_angstrom": 0.051}, "structure_from_the_learned_potential": {"cubic_cell_side_angstrom": 10.499, "positions_angstrom": {"Al": [[3.441, 8.396, 7.675], [3.068, 1.371, 1.773], [9.762, 4.642, 8.813]], "La": [[2.801, 8.67, 2.402], [6.412, 6.401, 2.504], [5.616, 2.847, 5.282], [8.482, 5.859, 5.577], [0.253, 10.273, 8.137], [2.22, 5.211, 0.941], [4.878, 0.261, 9.533], [1.734, 3.566, 6.768], [7.926, 7.542, 8.66], [6.319, 4.177, 9.171], [0.155, 0.368, 4.116]], "O": [[3.472, 1.99, 5.994], [4.277, 8.075, 9.165], [3.56, 10.168, 7.52], [0.929, 3.969, 9.463], [8.684, 4.86, 3.436], [5.596, 2.229, 0.104], [4.258, 7.111, 1.178], [6.129, 1.655, 7.46], [8.623, 3.343, 9.797], [5.884, 5.256, 4.571], [9.947, 3.136, 7.481], [3.769, 10.067, 4.921], [5.125, 8.207, 3.734], [10.432, 2.608, 5.07], [4.004, 5.406, 9.681], [1.322, 7.26, 5.467], [6.664, 9.579, 8.444], [0.63, 4.059, 2.005], [6.311, 6.56, 10.13], [1.731, 8.078, 7.859], [1.219, 7.415, 0.83], [8.615, 0.836, 8.63], [0.772, 4.861, 4.664], [6.64, 6.828, 6.628], [0.426, 5.656, 7.444], [5.23, 4.445, 7.058], [2.412, 2.443, 0.524], [9.316, 1.992, 2.824], [1.456, 0.231, 6.091], [3.134, 5.348, 5.629], [0.076, 8.734, 3.237], [4.321, 7.901, 6.218], [6.687, 1.798, 2.626], [8.223, 5.273, 8.07], [6.091, 4.27, 1.569], [8.138, 7.586, 3.805], [1.917, 1.724, 8.476], [9.955, 8.702, 9.678], [0.028, 1.5, 10.197], [9.728, 7.972, 6.926], [8.891, 0.853, 6.164], [9.782, 6.099, 10.003], [4.263, 2.481, 2.496], [9.002, 7.749, 1.369], [2.488, 6.381, 3.198], [3.774, 10.432, 0.986], [8.119, 1.023, 0.628], [7.9, 3.325, 5.746], [8.362, 10.05, 2.777], [6.262, 9.89, 5.707], [1.983, 0.547, 2.846]], "Si": [[3.065, 0.43, 6.132], [4.684, 6.814, 10.133], [8.913, 1.763, 9.917], [9.205, 2.488, 6.18], [8.117, 1.095, 2.234], [1.346, 2.43, 9.817], [9.042, 8.492, 2.836], [5.652, 2.729, 1.664], [10.215, 7.489, 0.237], [0.663, 7.198, 6.974], [5.028, 8.998, 5.121], [1.963, 5.978, 4.651]], "Ti": [[7.2, 0.283, 7.177], [5.12, 5.968, 6.055], [10.095, 3.793, 3.39]]}}, "structure_relaxed_by_dft": {"cubic_cell_side_angstrom": 10.499, "positions_angstrom": {"Al": [[3.449, 8.387, 7.689], [3.043, 1.368, 1.783], [9.751, 4.631, 8.823]], "La": [[2.769, 8.675, 2.437], [6.432, 6.404, 2.483], [5.63, 2.843, 5.247], [8.513, 5.826, 5.569], [0.305, 10.281, 8.183], [2.229, 5.228, 0.961], [4.836, 0.292, 9.515], [1.702, 3.581, 6.724], [7.954, 7.557, 8.672], [6.315, 4.197, 9.196], [0.118, 0.358, 4.129]], "O": [[3.489, 1.966, 5.978], [4.293, 8.098, 9.184], [3.531, 10.156, 7.52], [0.933, 3.982, 9.454], [8.68, 4.862, 3.392], [5.573, 2.236, 0.119], [4.274, 7.134, 1.187], [6.125, 1.639, 7.518], [8.618, 3.327, 9.795], [5.888, 5.205, 4.55], [9.922, 3.136, 7.474], [3.75, 10.02, 4.92], [5.149, 8.15, 3.784], [10.428, 2.621, 5.079], [4.029, 5.429, 9.684], [1.307, 7.257, 5.442], [6.665, 9.625, 8.469], [0.578, 4.103, 1.982], [6.323, 6.579, 10.149], [1.747, 8.041, 7.857], [1.235, 7.427, 0.833], [8.657, 0.826, 8.612], [0.746, 4.875, 4.634], [6.648, 6.796, 6.605], [0.376, 5.664, 7.387], [5.243, 4.424, 7.011], [2.405, 2.486, 0.552], [9.327, 1.988, 2.812], [1.447, 0.258, 6.094], [3.12, 5.349, 5.625], [0.095, 8.724, 3.222], [4.343, 7.879, 6.261], [6.7, 1.787, 2.618], [8.204, 5.278, 8.09], [6.041, 4.269, 1.604], [8.142, 7.591, 3.796], [1.961, 1.728, 8.522], [9.986, 8.722, 9.7], [0.042, 1.51, 10.195], [9.742, 8.01, 6.949], [8.857, 0.865, 6.145], [9.799, 6.122, 9.979], [4.268, 2.441, 2.523], [8.992, 7.749, 1.352], [2.498, 6.357, 3.187], [3.729, 10.436, 0.966], [8.121, 1.012, 0.609], [7.899, 3.325, 5.724], [8.392, 10.059, 2.775], [6.247, 9.894, 5.735], [1.958, 0.546, 2.857]], "Si": [[3.055, 0.418, 6.121], [4.694, 6.832, 10.147], [8.926, 1.75, 9.908], [9.197, 2.482, 6.173], [8.132, 1.093, 2.215], [1.353, 2.453, 9.833], [9.059, 8.482, 2.823], [5.641, 2.715, 1.68], [10.235, 7.491, 0.236], [0.663, 7.207, 6.955], [5.033, 8.974, 5.155], [1.953, 5.973, 4.64]], "Ti": [[7.194, 0.284, 7.195], [5.145, 5.949, 6.026], [10.076, 3.8, 3.366]]}}, "run_times": ["a learned potential's quench at 7 K/ps in LAMMPS, 4 melts to a run, 4 runs (396 to 399 atoms): 2,480 to 4,207 s each on 4 vCPUs (AMD EPYC, Intel Xeon).", "a learned potential's quench of 6 small cells in LAMMPS (83 atoms): 191 s on 4 vCPUs (AMD EPYC).", "r²SCAN relaxation, 6 runs (78 to 83 atoms): 35 to 73 s each on 16 vCPUs (AMD EPYC).", "r²SCAN single point, 6 runs (78 to 83 atoms): 7 to 13 s each on 16 vCPUs (AMD EPYC, Intel Xeon).", "HSE06 single point, 6 runs (78 to 83 atoms): 22 to 25 s each on 16 vCPUs (AMD EPYC)."]}